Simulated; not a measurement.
{"formula": "Fr2MoO2S2", "space_group": "C2/c", "property": "Bader charges", "method": {"name": "r²SCAN+rVV10, with Bader's analysis of the density", "program": "our DFT code", "known_error": "In our tests on over 100 crystals, our DFT code's and VASP's mean charges of an element differed by 0.01 e in the median, and by about 0.3 e at most, in perchlorates, where our DFT code's match a calculation with all the electrons."}, "notes": ["A Bader charge is not an oxidation state: in a salt it's usually smaller, and in an alloy it also counts how the atoms share the space.", "Our own script averages the atoms' charges, and gives any maximum of the density on a bond between two like atoms of a non-metal or metalloid to those atoms.", "The values leave out spin–orbit coupling.", "The remaining notes are on the crystal's structure and ground state.", "Nearly all the compounds of Fr from which the hull is built are copies of like elements' compounds, so a missing competing phase is likelier than usual.", "The gap in r²SCAN+rVV10 is typically 20 to 30% too narrow, by our tests."], "values": {"mean_charges_e": {"Fr": 0.87, "Mo": 2.2, "O": -1.03, "S": -0.94}, "mean_basin_volumes_Å3": {"Fr": 40.6, "Mo": 12.8, "O": 18.1, "S": 36.2}}, "structure": {"cell": {"a": 11.857, "b": 7.814, "c": 9.892, "beta": 117.8}, "sites": [["Fr", "8f", 0.1972, 0.0601, 0.3353], ["Mo", "4e", 0, 0.5813, 0.25], ["O", "8f", 0.1371, 0.4554, 0.3162], ["S", "8f", 0.0133, 0.2534, 0.9399]], "relaxed_in": "r²SCAN+rVV10", "starting_structure": "a guess, made by putting other elements into another crystal's structure, with its cell estimated from like compounds, by learned potentials and a fit to DFT's volumes"}, "ground_state": {"method": "r²SCAN+rVV10", "program": "our DFT code", "energy_above_hull_meV_per_atom": 0, "magnetic_order": "none"}, "run_times": {"this_property": ["Our DFT code, r²SCAN+rVV10 single point with Bader charges (14 atoms, 100 k-points): 30 s on 16 vCPUs (Intel Xeon)."]}}